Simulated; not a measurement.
{"formula": "CaNbF7", "space_group": "P2_1/m", "property": "orbital make-up of the electronic states", "method": {"name": "r²SCAN, with Löwdin's projections of the states", "program": "our DFT code", "known_error": "In our tests on 61 crystals, our DFT code and VASP agreed within 0.05 eV on a centre and 1 point on a share nine times in ten, but another choice of orbitals often changes a share by 10 to 60% of itself, and typically moves a centre by 0.1 eV, or by 0.3 for an early metal's d and 0.7 for a metal's p."}, "notes": ["Our DFT code projects the states on free atoms' orbitals, made orthogonal by Löwdin's method, and our own script averages over energy, so counts and shares are approximate.", "A shell's centre is the mean energy of the middle 80% of its filled states, over all its element's atoms, and its marks are the means around their 10% and 90% points. Its count includes its share of the bonds, so a formally empty shell has one too.", "What a shell has below the lowest energy that is counted, as in the 2s bands of N, O and F, is left out, so its count can be short.", "Energies are from the valence-band top, and states are counted down to −12 eV. A shell may have gaps between its marks, so its centre is a mean and needn't be a level. Weight in a distant band can pull a mark far out, and the centre too.", "The shares of the highest filled and the lowest empty state are means over any states that are degenerate with them. Those within 0.3 eV can differ, since a flatter band nearby can outweigh that state.", "The rest of the states lies in shells that aren't named, such as most elements' outer s, or in no orbital, as between the atoms. Most metals' empty p shells aren't projected on, so their neighbours' counts and shares take in part of that weight.", "The empty d shell of Ca is projected on for the shares, and not for the counts.", "The d shell of Ca is wide enough to take in part of the neighbours' states, so its weight in the filled states can be too high.", "The remaining notes are on the crystal's structure and ground state.", "The gap of a halide in r²SCAN is typically 25 to 35% too narrow, by our tests."], "structure": {"cell": {"a": 4.757, "b": 7.016, "c": 6.522, "beta": 94.76}, "sites": [["Ca", "2e", 0.0265, 0.25, 0.3246], ["Nb", "2e", 0.4765, 0.25, 0.7818], ["F", "2e", 0.1747, 0.25, 0.9569], ["F", "2e", 0.5998, 0.25, 0.4988], ["F", "2e", 0.6704, 0.25, 0.0606], ["F", "4f", 0.1923, 0.0744, 0.6323], ["F", "4f", 0.3131, 0.5181, 0.2162]], "relaxed_in": "r²SCAN", "starting_structure": "a guess, made by putting other elements into another crystal's structure, and relaxing or resizing it with learned potentials"}, "values": {"filled_shells": {"Nb 4d": {"electrons_per_atom": 2.1, "centre_eV": -3.85, "lower_mark_eV": -4.3, "upper_mark_eV": -2.8}, "F 2p": {"electrons_per_atom": 5.6, "centre_eV": -1.97, "lower_mark_eV": -4.0, "upper_mark_eV": -0.5}}, "shares_within_0.3_eV_of_the_valence_band_top_percent": {"F 2p": 99}, "shares_within_0.3_eV_of_the_conduction_band_bottom_percent": {"Nb 4d": 72, "F 2p": 21, "Ca 3d": 1, "the rest": 5}, "shares_of_the_highest_filled_state_percent": {"F 2p": 100}, "shares_of_the_lowest_empty_state_percent": {"Nb 4d": 74, "F 2p": 19, "Ca 3d": 2, "the rest": 5}}, "ground_state": {"method": "r²SCAN", "program": "our DFT code", "energy_above_hull_meV_per_atom": 0, "magnetic_order": "none"}, "run_times": {"this_property": ["Our DFT code, r²SCAN single point with density of states, 2 runs (18 atoms, 96 k-points, 864-point k-mesh for the density of states): 29 s each on 16 vCPUs (AMD EPYC).", "Of these, the runs added for the analysis of the shells (methods run: r²SCAN) used 7.7 vCPU-minutes.", "Of these, the runs added for the analysis of the band edges (methods run: r²SCAN) used 7.7 vCPU-minutes.", "A calculation may also rest on runs that weren't added for it."]}}